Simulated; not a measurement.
{"material": "P3₁21 Te(10-10) on P4₂/mnm SnO₂(101)", "family": "junctions of semiconductors and insulators", "design": {"substrate": "SnO2", "film": "Te", "fit": 1}, "method": "One abrupt interface between two stoichiometric slabs in vacuum, at 0 K, with the film strained to the substrate. Indices are on the axes of each space group's standard setting. Each crystal was relaxed beforehand in r²SCAN+rVV10 in VASP. The learned potential PET-MAD ranked its faces and endings, and with D3 chose the arrangement, and but for magnetic metals and some other magnets set the film's thinning and inner displacements and each slab's far face, which DFT holds as they are. r²SCAN+rVV10 in our DFT code (PAW, 480 eV, dipole correction) relaxed up to 6 Å on each side of the interface, and the same atoms of each slab alone, for up to three pairs of endings. The values are those of the pair with the highest work of separation less the cost of its two cuts, which is the potential's less what the bare slabs gain in DFT. Band edges are those of the unstrained bulk crystals in HSE06, plus any spin–orbit shift from r²SCAN in VASP, lined up by the atoms' potentials in each slab's middle, and followed to the interface along any field there.", "check_against_measurements": {"summary": "The valence offsets were compared with published measurements on 103 pairs, whatever face was measured, and the conduction offsets on 40, many of them derived from measured gaps. They were 0.91 and 0.93 eV off (root mean square). Half of the valence offsets were within 0.38 eV, but 19 missed by over 1 eV, and the worst by 3.9 eV. Sorted afterwards, those with a face that is said to be made neutral by a partly filled plane, or with a warning of a field, did no better than predicting no change, and those with a gap of over 6 eV were about 1.2 eV off. The work and the dipole are unchecked. About a fifth of the library was added after this comparison: most of its magnets, ordered alloys and semimetals, every crystal of over 24 atoms, and those with Pr, Nd or a noble gas.", "properties": {"valence offset": {"bar": "missed, with a mean error in a change of 0.92 eV, against a bar of 0.35 and 1.76 for predicting no change", "least_change_taken_as_resolved": "0.95 eV"}, "conduction offset": {"bar": "missed, with a mean error in a change of 0.70 eV, against a bar of 0.35 and 1.42 for predicting no change", "least_change_taken_as_resolved": "0.95 eV"}}}, "warnings": ["Nothing tests how far the two crystals would react in time, or whether this interface could be grown. Other faces, endings or oxygen contents can give very different values."], "caution": "Some of these results are doubtful; see the notes after them.", "substrate": {"formula": "SnO2", "space_group": "P4_2/mnm", "lattice_lengths_A": [4.752, 4.752, 3.205], "face": "(101)", "cells_in_the_ending": 1, "outer_planes_before_relaxing": "O₂, Sn₂ at 0.8 Å, O₂ at 1.6 Å, O₂ at 2.7 Å", "on_the_relaxed_bare_face": "each element's outermost atom lies at a depth of 0.0 Å for O and 0.9 Å for Sn", "hse06_gap_eV": 2.85, "r2scan_rvv10_gap_without_spin_orbit_coupling_eV": 1.75, "spin_orbit_coupling_included": true, "bare_ionisation_energy_eV": 8.7, "bare_electron_affinity_eV": 5.85}, "film": {"formula": "Te", "space_group": "P3_121", "lattice_lengths_A": [4.467, 4.467, 5.95], "face": "(10-10)", "cells_in_the_ending": 1, "outer_planes_before_relaxing": "Te, Te at 1.0 Å, Te at 2.1 Å", "note": "The lattice lengths are the unstrained crystal's, and the bare levels the strained film's.", "hse06_gap_eV": 0.41, "r2scan_rvv10_gap_without_spin_orbit_coupling_eV": 0.34, "spin_orbit_coupling_included": true, "bare_ionisation_energy_eV": 4.82, "bare_electron_affinity_eV": 4.41}, "fit": "4 cells of Te(10-10) on 4 of SnO₂(101), with [1-21-3] along [1-1-1], in 108.9 Å² and 240 atoms; the film is strained by +3.4% and −0.9% in the plane and −1.9% along its normal", "values": {"valence_offset_eV": 2.81, "conduction_offset_eV": 0.37, "work_of_separation_J_per_m2": 0.48, "shortest_distance_across_A": 2.14, "interface_dipole_eV": -1.07, "alignment": "staggered (type II), with the lower conduction edge in SnO₂ and the higher valence edge in Te"}, "standard_errors": {"valence_offset_eV": 0.2, "conduction_offset_eV": 0.2, "interface_dipole_eV": 0.2}, "definitions": {"valence_offset_eV": "The film's valence edge less the substrate's.", "conduction_offset_eV": "The film's conduction edge less the substrate's.", "work_of_separation_J_per_m2": "The energy to part the interface into two relaxed slabs, with the film still strained.", "shortest_distance_across_A": "The shortest distance between an atom of the substrate and one of the film.", "interface_dipole_eV": "How far joining raises the film's levels against the substrate's, from where a common vacuum level puts them.", "standard_errors": "Rough allowances for tied endings, a field in a slab, charge in r²SCAN's bands or a semimetal's gap on the k-mesh. They aren't statistical, and leave out the method's own error."}, "search": ["the learned potential PET-MAD, with D3's dispersion, relaxed 32 placings, and has a work of separation of 0.47 J/m² for this one", "SnO₂ ends, before relaxing and in one cell of its face, in O₂, Sn₂ at 0.8 Å, O₂ at 1.6 Å, O₂ at 2.7 Å", "Te ends, before relaxing and in one cell of its face, in Te, Te at 1.0 Å, Te at 2.1 Å", "Te is chiral, and the search may have laid it in either hand"], "other_endings": [], "bonding": "shortest distance across 2.14 Å (Te–O, the film's atom first); contacts within 1.17 times their covalent radii and 0.7 Å of both atoms' shortest: Te–O 1.8 per nm² at 2.14–2.18 Å, Te–Sn 3.7 per nm² at 2.98–3.17 Å", "structure": {"cell_A": [[4.752, 5.732, 0.0], [-9.504, 11.463, 0.0], [0.0, 0.0, 53.76]], "symbols": "O O Sn Sn O O O O Sn Sn O O O O Sn Sn O O O O Sn Sn O O O O Sn Sn O O O O Sn Sn O O O O Sn Sn O O O O Sn Sn O O O O Sn Sn O O O O Sn Sn O O O O Sn Sn O O O O Sn Sn O O O O Sn Sn O O O O Sn Sn O O O O Sn Sn O O O O Sn Sn O O O O Sn Sn O O O O Sn Sn O O O O Sn Sn O O O O Sn Sn O O O O Sn Sn O O O O Sn Sn O O O O Sn Sn O O O O Sn Sn O O O O Sn Sn O O O O Sn Sn O O O O Sn Sn O O O O Sn Sn O O Te Te Te Te Te Te Te Te Te Te Te Te Te Te Te Te Te Te Te Te Te Te Te Te Te Te Te Te Te Te Te Te Te Te Te Te Te Te Te Te Te Te Te Te Te Te Te Te Te Te Te Te Te Te Te Te Te Te Te Te Te Te Te Te Te Te Te Te Te Te Te Te", "substrate_atoms": 168, "positions_from_the_learned_potential_A": [[-3.26, 9.58, 6.65], [-3.88, 6.72, 6.65], [-4.57, 10.82, 7.53], [-2.56, 7.96, 7.53], [-1.47, 6.24, 8.22], [-0.91, 9.11, 8.23], [-3.3, 7.76, 9.41], [-3.83, 10.62, 9.41], [-4.78, 8.95, 10.13], [-2.34, 6.09, 10.13], [-1.45, 10.16, 10.95], [-0.93, 7.3, 10.95], [-3.3, 5.96, 11.98], [-3.83, 8.83, 11.98], [-4.75, 7.17, 12.79], [-2.38, 10.03, 12.79], [-1.45, 8.37, 13.61], [-0.92, 11.24, 13.61], [-3.3, 9.9, 14.64], [-3.83, 7.04, 14.64], [-4.75, 11.11, 15.45], [-2.38, 8.24, 15.45], [-1.45, 6.58, 16.26], [-0.92, 9.45, 16.26], [-3.3, 8.11, 17.3], [-3.83, 10.98, 17.3], [-4.75, 9.32, 18.11], [-2.38, 6.45, 18.11], [-1.45, 10.52, 18.92], [-0.92, 7.65, 18.92], [-3.29, 6.32, 19.97], [-3.83, 9.16, 19.95], [-4.77, 7.52, 20.72], [-2.4, 10.35, 20.74], [-1.42, 8.74, 21.63], [-0.91, 5.84, 21.54], [-3.3, 10.23, 22.61], [-3.9, 7.35, 22.61], [-0.07, 11.36, 23.26], [-2.42, 8.54, 23.43], [-1.61, 6.87, 24.14], [-1.11, 10.04, 24.4], [-3.26, 15.31, 6.65], [-3.88, 12.45, 6.65], [-4.57, 16.56, 7.53], [-2.56, 13.69, 7.53], [-1.47, 11.98, 8.22], [-5.66, 9.11, 8.23], [-3.3, 13.49, 9.41], [-8.58, 10.62, 9.41], [-4.78, 14.68, 10.13], [-2.34, 11.82, 10.13], [-6.2, 10.16, 10.95], [-5.68, 7.3, 10.95], [-3.3, 11.7, 11.98], [-3.83, 14.56, 11.98], [-4.75, 12.9, 12.79], [-7.13, 10.03, 12.79], [-6.2, 8.37, 13.61], [-5.68, 11.24, 13.61], [-8.05, 9.9, 14.64], [-3.83, 12.77, 14.64], [-4.75, 16.84, 15.45], [-2.38, 13.97, 15.45], [-1.45, 12.31, 16.26], [-5.68, 9.45, 16.26], [-3.3, 13.84, 17.3], [-8.58, 10.98, 17.3], [-4.75, 15.05, 18.11], [-2.38, 12.18, 18.11], [-6.2, 10.52, 18.92], [-5.68, 7.65, 18.92], [-3.29, 12.04, 19.96], [-3.83, 14.93, 19.97], [-4.72, 13.25, 20.77], [-7.12, 10.4, 20.77], [-6.21, 8.72, 21.53], [-0.95, 11.58, 21.49], [-8.05, 10.29, 22.65], [-3.78, 13.12, 22.68], [-4.82, 11.44, 23.46], [-7.01, 8.61, 23.41], [-1.34, 12.64, 24.29], [-5.58, 9.75, 24.2], [1.49, 3.85, 6.65], [-8.63, 12.45, 6.65], [0.18, 5.09, 7.53], [-7.31, 13.69, 7.53], [-6.22, 11.98, 8.22], [-5.66, 14.84, 8.23], [1.46, 2.03, 9.41], [0.92, 4.89, 9.41], [-0.03, 3.22, 10.13], [-7.1, 11.82, 10.13], [3.3, 4.43, 10.95], [-5.68, 13.03, 10.95], [-8.05, 11.7, 11.98], [0.92, 3.1, 11.98], [0.0, 1.44, 12.79], [2.38, 4.3, 12.79], [-6.2, 14.1, 13.61], [3.83, 5.51, 13.61], [1.45, 4.17, 14.64], [0.92, 1.31, 14.64], [-0.0, 5.38, 15.45], [-7.13, 13.97, 15.45], [-6.2, 12.31, 16.26], [-5.68, 15.18, 16.26], [1.45, 2.38, 17.3], [0.92, 5.25, 17.3], [-0.0, 3.58, 18.11], [-7.13, 12.18, 18.11], [3.3, 4.79, 18.92], [-5.68, 13.39, 18.92], [-8.03, 12.05, 19.97], [0.92, 3.46, 19.97], [0.04, 1.78, 20.74], [2.36, 4.64, 20.76], [-6.19, 14.46, 21.55], [-5.64, 11.6, 21.57], [1.51, 4.5, 22.7], [0.89, 1.64, 22.67], [4.58, 5.64, 23.35], [-6.97, 14.22, 23.43], [-6.19, 12.63, 24.31], [-5.62, 15.5, 24.31], [1.49, 9.58, 6.65], [0.88, 6.72, 6.65], [0.18, 10.82, 7.53], [2.19, 7.96, 7.53], [3.29, 6.24, 8.22], [-0.91, 3.38, 8.23], [1.46, 7.76, 9.41], [-3.83, 4.89, 9.41], [-0.03, 8.95, 10.13], [2.41, 6.09, 10.13], [-1.45, 4.43, 10.95], [-0.93, 1.57, 10.95], [1.45, 5.96, 11.98], [0.92, 8.83, 11.98], [-0.0, 7.17, 12.79], [-2.38, 4.3, 12.79], [-1.45, 2.64, 13.61], [-0.92, 5.51, 13.61], [-3.3, 4.17, 14.64], [0.92, 7.04, 14.64], [0.0, 11.11, 15.45], [2.38, 8.24, 15.45], [3.3, 6.58, 16.26], [-0.92, 3.71, 16.26], [1.45, 8.11, 17.3], [-3.83, 5.25, 17.3], [-0.0, 9.32, 18.11], [2.38, 6.45, 18.11], [-1.45, 4.79, 18.92], [-0.92, 1.92, 18.92], [1.45, 6.32, 19.97], [0.89, 9.2, 19.98], [0.0, 7.52, 20.77], [-2.39, 4.65, 20.74], [-1.45, 2.99, 21.48], [3.79, 5.89, 21.52], [-3.3, 4.44, 22.68], [0.91, 7.38, 22.7], [-0.09, 5.63, 23.4], [-2.18, 2.73, 23.33], [3.34, 6.93, 24.32], [-0.94, 4.02, 24.21], [2.23, 4.71, 47.11], [-4.87, 15.1, 46.22], [-8.1, 11.55, 45.13], [-6.68, 14.26, 43.28], [4.06, 5.96, 42.31], [-7.46, 9.56, 41.27], [2.25, 4.99, 39.49], [-4.85, 15.28, 38.51], [-8.06, 11.71, 37.47], [-6.66, 14.3, 35.69], [4.06, 5.96, 34.72], [-7.46, 9.56, 33.68], [2.25, 4.99, 31.9], [-4.85, 15.28, 30.92], [-8.06, 11.71, 29.87], [-6.96, 14.46, 28.17], [3.98, 5.95, 27.28], [-3.18, 15.23, 26.1], [1.04, 9.0, 47.11], [-1.31, 2.21, 46.22], [0.22, 4.39, 45.13], [1.63, 7.1, 43.28], [-1.88, 4.53, 42.31], [0.85, 2.4, 41.27], [1.06, 9.29, 39.49], [-1.28, 2.38, 38.51], [0.26, 4.55, 37.47], [1.65, 7.14, 35.69], [-1.88, 4.53, 34.72], [0.85, 2.4, 33.68], [1.06, 9.29, 31.9], [-1.28, 2.38, 30.92], [0.2, 4.61, 29.87], [1.68, 7.25, 28.22], [-1.96, 4.59, 27.12], [0.68, 2.49, 26.19], [-4.9, 7.57, 47.11], [-2.49, 6.51, 46.22], [-0.97, 8.69, 45.13], [-4.31, 5.66, 43.28], [-3.06, 8.83, 42.31], [-0.34, 6.69, 41.27], [-4.88, 7.85, 39.49], [-2.47, 6.68, 38.51], [-0.93, 8.84, 37.47], [-4.29, 5.71, 35.69], [-3.06, 8.83, 34.72], [-0.34, 6.69, 33.68], [-4.88, 7.85, 31.9], [-2.47, 6.68, 30.92], [-0.89, 8.94, 29.82], [-4.2, 5.72, 28.19], [-3.3, 8.66, 26.43], [-0.24, 6.83, 26.19], [-6.09, 11.87, 47.11], [-3.68, 10.8, 46.22], [-2.16, 12.99, 45.13], [-5.49, 9.96, 43.28], [-4.25, 13.13, 42.31], [-1.52, 10.99, 41.27], [-6.07, 12.15, 39.49], [-3.66, 10.98, 38.51], [-2.12, 13.14, 37.47], [-5.48, 10.0, 35.69], [-4.25, 13.13, 34.72], [-1.52, 10.99, 33.68], [-6.07, 12.15, 31.9], [-3.66, 10.98, 30.92], [-2.14, 13.13, 29.89], [-5.58, 9.78, 27.65], [-4.51, 13.1, 27.29], [-2.46, 11.33, 25.57]], "relaxed_positions_A": [[-3.26, 9.58, 6.65], [-3.88, 6.72, 6.65], [-4.57, 10.82, 7.53], [-2.56, 7.96, 7.53], [-1.47, 6.24, 8.22], [-0.91, 9.11, 8.23], [-3.3, 7.76, 9.41], [-3.83, 10.62, 9.41], [-4.78, 8.95, 10.13], [-2.34, 6.09, 10.13], [-1.45, 10.16, 10.95], [-0.93, 7.3, 10.95], [-3.3, 5.96, 11.98], [-3.83, 8.83, 11.98], [-4.75, 7.17, 12.79], [-2.38, 10.03, 12.79], [-1.45, 8.37, 13.61], [-0.92, 11.24, 13.61], [-3.3, 9.9, 14.64], [-3.83, 7.04, 14.64], [-4.75, 11.11, 15.45], [-2.38, 8.24, 15.45], [-1.45, 6.58, 16.26], [-0.92, 9.45, 16.26], [-3.3, 8.11, 17.3], [-3.83, 10.98, 17.3], [-4.75, 9.32, 18.11], [-2.38, 6.45, 18.11], [-1.45, 10.52, 18.92], [-0.92, 7.65, 18.92], [-3.3, 6.32, 19.96], [-3.81, 9.15, 19.93], [-4.78, 7.5, 20.75], [-2.38, 10.39, 20.76], [-1.43, 8.74, 21.58], [-0.92, 5.85, 21.53], [-3.4, 10.2, 22.52], [-3.9, 7.38, 22.63], [0.04, 11.41, 23.48], [-2.42, 8.55, 23.34], [-1.59, 6.94, 24.12], [-1.39, 10.05, 24.34], [-3.26, 15.31, 6.65], [-3.88, 12.45, 6.65], [-4.57, 16.56, 7.53], [-2.56, 13.69, 7.53], [-1.47, 11.98, 8.22], [-5.66, 9.11, 8.23], [-3.3, 13.49, 9.41], [-8.58, 10.62, 9.41], [-4.78, 14.68, 10.13], [-2.34, 11.82, 10.13], [-6.2, 10.16, 10.95], [-5.68, 7.3, 10.95], [-3.3, 11.7, 11.98], [-3.83, 14.56, 11.98], [-4.75, 12.9, 12.79], [-7.13, 10.03, 12.79], [-6.2, 8.37, 13.61], [-5.68, 11.24, 13.61], [-8.05, 9.9, 14.64], [-3.83, 12.77, 14.64], [-4.75, 16.84, 15.45], [-2.38, 13.97, 15.45], [-1.45, 12.31, 16.26], [-5.68, 9.45, 16.26], [-3.3, 13.84, 17.3], [-8.58, 10.98, 17.3], [-4.75, 15.05, 18.11], [-2.38, 12.18, 18.11], [-6.2, 10.52, 18.92], [-5.68, 7.65, 18.92], [-3.28, 12.06, 19.96], [-3.83, 14.93, 19.95], [-4.73, 13.27, 20.77], [-7.14, 10.41, 20.76], [-6.24, 8.72, 21.5], [-0.9, 11.55, 21.6], [-8.07, 10.3, 22.62], [-3.82, 13.15, 22.64], [-4.86, 11.43, 23.42], [-7.04, 8.61, 23.36], [-1.47, 12.67, 24.2], [-5.64, 9.77, 24.17], [1.49, 3.85, 6.65], [-8.63, 12.45, 6.65], [0.18, 5.09, 7.53], [-7.31, 13.69, 7.53], [-6.22, 11.98, 8.22], [-5.66, 14.84, 8.23], [1.46, 2.03, 9.41], [0.92, 4.89, 9.41], [-0.03, 3.22, 10.13], [-7.1, 11.82, 10.13], [3.3, 4.43, 10.95], [-5.68, 13.03, 10.95], [-8.05, 11.7, 11.98], [0.92, 3.1, 11.98], [0.0, 1.44, 12.79], [2.38, 4.3, 12.79], [-6.2, 14.1, 13.61], [3.83, 5.51, 13.61], [1.45, 4.17, 14.64], [0.92, 1.31, 14.64], [0.0, 5.38, 15.45], [-7.13, 13.97, 15.45], [-6.2, 12.31, 16.26], [-5.68, 15.18, 16.26], [1.45, 2.38, 17.3], [0.92, 5.25, 17.3], [0.0, 3.58, 18.11], [-7.13, 12.18, 18.11], [3.3, 4.79, 18.92], [-5.68, 13.39, 18.92], [-8.05, 12.05, 19.94], [0.93, 3.46, 19.95], [0.04, 1.79, 20.75], [2.35, 4.65, 20.77], [-6.21, 14.46, 21.55], [-5.68, 11.62, 21.53], [1.5, 4.52, 22.7], [0.9, 1.65, 22.65], [4.58, 5.67, 23.35], [-6.98, 14.26, 23.45], [-6.21, 12.64, 24.28], [-5.6, 15.53, 24.28], [1.49, 9.58, 6.65], [0.88, 6.72, 6.65], [0.18, 10.82, 7.53], [2.19, 7.96, 7.53], [3.29, 6.24, 8.22], [-0.91, 3.38, 8.23], [1.46, 7.76, 9.41], [-3.83, 4.89, 9.41], [-0.03, 8.95, 10.13], [2.41, 6.09, 10.13], [-1.45, 4.43, 10.95], [-0.93, 1.57, 10.95], [1.45, 5.96, 11.98], [0.92, 8.83, 11.98], [0.0, 7.17, 12.79], [-2.38, 4.3, 12.79], [-1.45, 2.64, 13.61], [-0.92, 5.51, 13.61], [-3.3, 4.17, 14.64], [0.92, 7.04, 14.64], [0.0, 11.11, 15.45], [2.38, 8.24, 15.45], [3.3, 6.58, 16.26], [-0.92, 3.71, 16.26], [1.45, 8.11, 17.3], [-3.83, 5.25, 17.3], [0.0, 9.32, 18.11], [2.38, 6.45, 18.11], [-1.45, 4.79, 18.92], [-0.92, 1.92, 18.92], [1.44, 6.31, 19.95], [0.91, 9.19, 19.95], [0.01, 7.52, 20.77], [-2.4, 4.66, 20.75], [-1.45, 2.99, 21.47], [3.79, 5.89, 21.51], [-3.32, 4.42, 22.65], [0.92, 7.38, 22.67], [-0.1, 5.68, 23.4], [-2.19, 2.76, 23.32], [3.32, 6.95, 24.29], [-0.92, 4.05, 24.17], [2.37, 4.83, 47.05], [-4.73, 15.22, 46.15], [-7.95, 11.67, 45.07], [-6.54, 14.38, 43.22], [4.21, 6.08, 42.25], [-7.32, 9.68, 41.2], [2.39, 5.11, 39.43], [-4.7, 15.4, 38.45], [-7.91, 11.83, 37.41], [-6.52, 14.42, 35.63], [4.21, 6.08, 34.65], [-7.32, 9.68, 33.61], [2.39, 5.11, 31.83], [-4.7, 15.4, 30.86], [-7.92, 11.86, 29.82], [-6.76, 14.62, 28.09], [4.12, 5.98, 27.19], [-3.03, 15.34, 26.11], [1.18, 9.13, 47.05], [-1.16, 2.33, 46.15], [0.36, 4.51, 45.07], [1.78, 7.22, 43.22], [-1.73, 4.65, 42.25], [1.0, 2.52, 41.2], [1.2, 9.41, 39.43], [-1.14, 2.5, 38.45], [0.4, 4.67, 37.41], [1.8, 7.26, 35.63], [-1.73, 4.65, 34.65], [1.0, 2.52, 33.61], [1.2, 9.41, 31.83], [-1.14, 2.5, 30.86], [0.36, 4.76, 29.85], [1.86, 7.35, 28.14], [-1.69, 4.69, 27.14], [0.86, 2.65, 26.15], [-4.76, 7.69, 47.05], [-2.35, 6.63, 46.15], [-0.83, 8.81, 45.07], [-4.16, 5.78, 43.22], [-2.92, 8.95, 42.25], [-0.19, 6.82, 41.2], [-4.74, 7.98, 39.43], [-2.33, 6.8, 38.45], [-0.79, 8.96, 37.41], [-4.14, 5.83, 35.63], [-2.92, 8.95, 34.65], [-0.19, 6.82, 33.61], [-4.74, 7.98, 31.83], [-2.33, 6.8, 30.86], [-0.79, 8.97, 29.87], [-4.16, 5.5, 26.4], [-3.3, 8.77, 26.57], [-0.09, 7.0, 26.15], [-5.94, 11.99, 47.05], [-3.54, 10.92, 46.15], [-2.02, 13.11, 45.07], [-5.35, 10.08, 43.22], [-4.11, 13.25, 42.25], [-1.38, 11.11, 41.2], [-5.93, 12.27, 39.43], [-3.51, 11.1, 38.45], [-1.97, 13.26, 37.41], [-5.33, 10.12, 35.63], [-4.11, 13.25, 34.65], [-1.38, 11.11, 33.61], [-5.93, 12.27, 31.83], [-3.51, 11.1, 30.86], [-1.94, 13.23, 29.84], [-5.53, 9.95, 27.76], [-4.35, 13.23, 27.35], [-2.66, 11.34, 25.47]], "largest_force_eV_per_A": 0.184}, "notes_on_the_results": {"warnings": ["In r²SCAN's narrower gaps the two crystals' bands overlap, so charge that passes between them may make the offsets too small.", "The joined cell has rearranged, moving an atom of Te in Te by 1.7 Å, and another search could end elsewhere."]}, "run_times": ["structure search with the learned potential PET-MAD and D3 (240 atoms): 481 s on 16 vCPUs (AMD EPYC).", "r²SCAN+rVV10 potentials and edges of a bulk crystal in our DFT code, 2 runs (3 to 6 atoms): 4 to 6 s each on 16 vCPUs (AMD EPYC, Intel Xeon).", "HSE06 band edges of a bulk crystal in our DFT code, 2 runs (3 to 6 atoms): 5 to 7 s each on 16 vCPUs (AMD EPYC).", "r²SCAN+rVV10 relaxation of a slab in our DFT code, 3 runs (72 to 240 atoms): 97 to 2,346 s each on 16 vCPUs (AMD EPYC).", "r²SCAN+rVV10 single point of a slab in our DFT code (240 atoms): 246 s on 60 vCPUs (AMD EPYC).", "r²SCAN+rVV10 single point of a slab in our DFT code, 2 runs (72 to 168 atoms): 60 to 327 s each on 16 vCPUs (AMD EPYC, Intel Xeon)."]}